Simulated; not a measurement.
{"material": "Pm-3m Sc₃InN(111) on R3m Sb₂TeSe₂(0001)", "family": "metals on semiconductors and insulators", "design": {"substrate": "Sb2TeSe2", "film": "Sc3InN", "fit": 1}, "method": "One abrupt interface between two stoichiometric slabs in vacuum, at 0 K, with the film strained to the substrate. Indices are on the axes of each space group's standard setting. Each crystal was relaxed beforehand in r²SCAN+rVV10 in VASP. The learned potential PET-MAD ranked its faces and endings, and with D3 chose the arrangement, and but for magnetic metals and some other magnets set the film's thinning and inner displacements and each slab's far face, which DFT holds as they are. r²SCAN+rVV10 in our DFT code (PAW, 480 eV, dipole correction) relaxed up to 6 Å on each side of the interface, and the same atoms of each slab alone, for up to three pairs of endings. The values are those of the pair with the highest work of separation less the cost of its two cuts, which is the potential's less what the bare slabs gain in DFT. Band edges are those of the unstrained bulk crystals in HSE06, plus any spin–orbit shift, lined up by the atoms' potentials in each slab's middle, and followed to the interface along any field there. The spin–orbit shifts of Sb₂TeSe₂ are HSE06's own, on that build. They're how far the whole zone's edges move, against the mean potential, when the coupling is turned on. A bare slab's levels follow its field only until a band edge reaches the Fermi level, but the dipole follows it all the way, as the joined cell's levels do.", "check_against_measurements": {"summary": "The barriers were compared with published measurements on 249 pairs, whatever face was measured and with a pair's two barriers related by its measured gap, and were 0.45 eV off for electrons and 0.53 for holes (root mean square), with the largest misses on wide gaps. Their differences between two substrates under one metal beat predicting none, though for electrons only narrowly without the gaps of over 5 eV, but those between two metals on one substrate didn't: they were 0.44 eV off against 0.38, though 70% of those measured at 0.2 eV or more had the right sign. The works were compared with those of 62 pairs, mostly from liquid drops on ceramics or glass and then raised by 28% (the median by which the solid metals' calculated surface energies exceed their liquids' measured surface tensions), and were 0.76 J/m² too high on average, most of all on nitrides, SiC and diamond, and their differences were worse than predicting none (1.04 against 0.54 J/m²). The dipole is unchecked. Where two metals' barriers were calculated to differ by 0.65 eV or more, the measured difference was typically a third of that, so a ranking of metals is the calculation's, and may not hold in real contacts. The 25 electron barriers that were calculated at 0.6 eV or less, with 1.5 eV or more for holes, were 0.5 eV too low on average. About a fifth of the library was added after this comparison: most of its magnets, ordered alloys and semimetals, every crystal of over 24 atoms, and those with Pr, Nd or a noble gas. Eleven electron barriers with those metals, seven of them Cr's, were then 0.77 eV off, or 0.43 without Cr on BN, which was 2.2 eV too low. Three more were stopped unfinished.", "properties": {"electron barrier": {"bar": "missed, with an error in a change of substrate of 0.63 eV, against a bar of 0.40 and 1.31 for predicting no change", "least_change_taken_as_resolved": "0.65 eV"}, "hole barrier": {"bar": "missed, with an error in a change of substrate of 0.80 eV, against a bar of 0.40 and 1.71 for predicting no change", "least_change_taken_as_resolved": "0.8 eV"}}, "failed": {"a barrier's change between two metals on one substrate": "an error of 0.44 eV, against a bar of 0.40 and 0.38 for predicting no change", "work of separation": "an error in a change of 1.04 J/m², against a bar of 0.45 and 0.54 for predicting no change"}}, "known_limit": "Against measurements of liquid metals on crystals with a gap, this method's works of separation did worse than predicting no change. They are those of ideal, clean faces, and can be many times the measured ones, above all on diamond, SiC and nitrides. Our DFT code often warns that a k-mesh, which is shifted off Γ, lacks the crystal's symmetry. For 107 bulk crystals with that warning, the HSE06 gaps were within 0.1 eV of VASP's. Its effect on the slabs is untested.", "warnings": ["Nothing tests how far the two crystals would react in time, or whether this interface could be grown. Other faces, endings or oxygen contents can give very different values."], "caution": "Some of these results are doubtful; see the notes after them.", "substrate": {"formula": "Sb2TeSe2", "space_group": "R3m", "lattice_lengths_A": [4.113, 4.113, 29.757], "face": "(0001)", "cells_in_the_ending": 1, "outer_planes_before_relaxing": "Te, Sb at 1.8 Å", "on_the_relaxed_bare_face": "each element's outermost atom lies at a depth of 0.0 Å for Te, 1.8 Å for Sb and 3.6 Å for Se", "hse06_gap_eV": 0.33, "r2scan_rvv10_gap_without_spin_orbit_coupling_eV": 0.57, "spin_orbit_coupling_included": true, "bare_ionisation_energy_eV": null, "bare_electron_affinity_eV": null}, "film": {"formula": "Sc3InN", "space_group": "Pm-3m", "lattice_lengths_A": [4.453, 4.453, 4.453], "face": "(111)", "cells_in_the_ending": 1, "outer_planes_before_relaxing": "Sc₃In, N at 1.3 Å, Sc₃In at 2.6 Å", "on_the_relaxed_bare_face": "each element's outermost atom lies at a depth of 0.0 Å for Sc, 0.0 Å for In and 1.4 Å for N", "note": "The lattice lengths are the unstrained crystal's, and the bare levels the strained film's.", "bare_work_function_eV": 4.02}, "fit": "3 cells of Sc₃InN(111) on 7 of Sb₂TeSe₂(0001), with [11-2] along [41-50], in 102.6 Å² and 180 atoms; the film is strained by −0.2% and −0.2% in the plane and +0.2% along its normal", "values": {"electron_barrier_eV": null, "hole_barrier_eV": null, "work_of_separation_J_per_m2": 1.62, "shortest_distance_across_A": 2.67, "interface_dipole_eV": null}, "standard_errors": {"electron_barrier_eV": null, "hole_barrier_eV": null, "interface_dipole_eV": null}, "definitions": {"electron_barrier_eV": "The substrate's conduction edge less the Fermi level.", "hole_barrier_eV": "The Fermi level less the substrate's valence edge.", "work_of_separation_J_per_m2": "The energy to part the interface into two relaxed slabs, with the film still strained.", "shortest_distance_across_A": "The shortest distance between an atom of the substrate and one of the film.", "interface_dipole_eV": "How far joining raises the film's levels against the substrate's, from where a common vacuum level puts them.", "standard_errors": "Rough allowances for tied endings, a field in a slab, charge in r²SCAN's bands or a semimetal's gap on the k-mesh. They aren't statistical, and leave out the method's own error."}, "search": ["the learned potential PET-MAD, with D3's dispersion, relaxed 32 placings of 2 pairs of endings, and has a work of separation of 1.60 J/m² for this one", "Sb₂TeSe₂ ends, before relaxing and in one cell of its face, in Te, Sb at 1.8 Å", "Sc₃InN ends, before relaxing and in one cell of its face, in Sc₃In, N at 1.3 Å, Sc₃In at 2.6 Å"], "other_endings": null, "bonding": "shortest distance across 2.67 Å (Sc–Te, the film's atom first); contacts within 1.17 times their covalent radii and 0.7 Å of both atoms' shortest: Sc–Te 19.5 per nm² at 2.67–3.37 Å, In–Te 2.9 per nm² at 2.75–2.84 Å", "structure": {"cell_A": [[-2.057, 10.687, 0.0], [-8.227, -7.125, 0.0], [0.0, 0.0, 56.0]], "symbols": "Se Sb Se Sb Te Se Sb Se Sb Te Se Sb Se Sb Te Se Sb Se Sb Te Se Sb Se Sb Te Se Sb Se Sb Te Se Sb Se Sb Te Se Sb Se Sb Te Se Sb Se Sb Te Se Sb Se Sb Te Se Sb Se Sb Te Se Sb Se Sb Te Se Sb Se Sb Te Se Sb Se Sb Te Se Sb Se Sb Te Se Sb Se Sb Te Se Sb Se Sb Te Se Sb Se Sb Te Se Sb Se Sb Te Se Sb Se Sb Te Se Sb Se Sb Te N Sc Sc Sc In N Sc Sc Sc In N Sc Sc Sc In N Sc Sc Sc In N Sc Sc Sc In N Sc Sc Sc In N Sc Sc Sc In N Sc Sc Sc In N Sc Sc Sc In N Sc Sc Sc In N Sc Sc Sc In N Sc Sc Sc In N Sc Sc Sc In N Sc Sc Sc In N Sc Sc Sc In", "substrate_atoms": 105, "positions_from_the_learned_potential_A": [[-6.17, -1.19, 7.14], [-4.11, -0.0, 8.63], [-4.11, -2.37, 10.46], [-6.17, -1.19, 12.31], [-6.17, -3.56, 14.08], [-4.11, -2.37, 17.07], [-6.17, -1.19, 18.58], [-6.17, -3.56, 20.38], [-4.11, -2.37, 22.23], [-6.17, -1.19, 24.0], [-6.17, -3.56, 26.99], [-4.11, -2.37, 28.5], [-6.24, -1.22, 30.28], [-3.54, 7.26, 33.18], [-4.59, -2.28, 35.63], [-8.22, 2.37, 7.14], [-6.17, 3.56, 8.63], [-6.16, 1.19, 10.46], [-8.23, 2.37, 12.31], [-8.23, 0.0, 14.08], [-6.17, 1.19, 17.07], [-8.23, 2.37, 18.58], [-8.23, 0.0, 20.38], [-6.17, 1.19, 22.23], [-8.23, 2.37, 24.0], [-8.23, 0.0, 26.99], [-6.17, 1.19, 28.5], [-8.23, 2.39, 30.33], [-3.41, -1.4, 32.7], [-6.62, 1.03, 35.53], [-4.11, 2.37, 7.14], [-2.05, 3.56, 8.63], [-2.05, 1.19, 10.46], [-4.11, 2.37, 12.31], [-4.11, 0.0, 14.08], [-2.06, 1.19, 17.07], [-4.11, 2.37, 18.58], [-4.11, 0.0, 20.38], [-2.06, 1.19, 22.23], [-4.11, 2.37, 24.0], [-4.11, 0.0, 26.99], [-2.06, 1.19, 28.5], [-3.99, 2.35, 30.3], [-9.18, 3.47, 32.98], [-2.78, 1.85, 35.6], [-6.17, 5.94, 7.14], [-4.11, 7.12, 8.63], [-4.11, 4.75, 10.46], [-6.17, 5.94, 12.31], [-6.17, 3.56, 14.08], [-4.11, 4.75, 17.07], [-6.17, 5.94, 18.58], [-6.17, 3.56, 20.38], [-4.11, 4.75, 22.23], [-6.17, 5.94, 24.0], [-6.17, 3.56, 26.99], [-4.11, 4.75, 28.5], [-6.21, 6.01, 30.31], [-2.04, 3.56, 31.62], [-4.6, 5.16, 34.76], [-8.22, -4.75, 7.14], [-6.17, -3.56, 8.63], [-8.22, 4.75, 10.46], [-8.23, -4.75, 12.31], [-10.28, 3.56, 14.08], [-8.23, 4.75, 17.07], [-8.23, -4.75, 18.58], [-10.28, 3.56, 20.38], [-8.23, 4.75, 22.23], [-8.23, -4.75, 24.0], [-10.28, 3.56, 26.99], [-8.23, 4.75, 28.5], [-8.28, -4.72, 30.31], [-6.44, 3.36, 32.22], [-8.42, 4.75, 35.48], [-2.05, 5.94, 7.14], [-8.22, -0.0, 8.63], [-8.22, -2.37, 10.46], [-2.06, 5.94, 12.31], [-2.06, 3.56, 14.08], [-8.23, -2.37, 17.07], [-2.06, 5.94, 18.58], [-2.06, 3.56, 20.38], [-8.23, -2.37, 22.23], [-2.06, 5.94, 24.0], [-2.06, 3.56, 26.99], [-8.23, -2.37, 28.5], [-2.08, 5.84, 30.33], [-5.56, -3.13, 31.95], [-9.05, -1.86, 35.32], [-2.05, -1.19, 7.14], [-10.28, 3.56, 8.63], [-2.05, 8.31, 10.46], [-2.06, -1.19, 12.31], [-4.11, 7.12, 14.08], [-2.06, 8.31, 17.07], [-2.06, -1.19, 18.58], [-4.11, 7.12, 20.38], [-2.06, 8.31, 22.23], [-2.06, -1.19, 24.0], [-4.11, 7.12, 26.99], [-2.06, 8.31, 28.5], [-2.08, -1.21, 30.26], [-7.83, 0.93, 32.88], [-2.98, 8.79, 35.64], [-3.85, 3.15, 48.86], [-4.55, -1.62, 48.07], [-1.41, -1.01, 48.06], [-3.51, 1.4, 48.06], [-0.42, 1.96, 47.85], [-3.16, -0.42, 46.65], [-1.79, 0.78, 45.42], [-4.87, 0.18, 45.41], [-0.76, 3.75, 45.42], [-3.84, 3.15, 45.33], [-0.42, 1.96, 44.09], [-7.27, -3.97, 42.82], [-2.13, 2.56, 42.82], [-0.07, 0.18, 42.82], [-3.16, -0.41, 42.82], [-3.85, 3.15, 41.53], [-4.55, -1.52, 40.26], [-1.45, -1.01, 40.31], [-3.5, 1.39, 40.19], [-0.48, 1.97, 40.3], [-3.13, -0.4, 38.86], [-1.57, 0.47, 37.62], [-4.68, 0.19, 37.38], [-0.97, 3.67, 37.58], [-4.0, 3.3, 37.77], [-5.9, -2.79, 48.86], [-8.66, 3.13, 48.07], [-5.52, 3.74, 48.06], [-5.57, -4.54, 48.06], [-4.53, 6.71, 47.85], [-7.27, 4.33, 46.65], [-5.9, 5.53, 45.42], [-6.93, -5.76, 45.41], [-2.81, -2.19, 45.42], [-5.9, -2.79, 45.33], [-4.53, 6.71, 44.09], [-3.16, 7.9, 42.82], [-4.19, -3.38, 42.82], [-4.19, 4.93, 42.82], [-7.27, 4.34, 42.82], [-5.9, -2.77, 41.54], [-8.59, 3.15, 40.35], [-5.55, 3.77, 40.22], [-5.43, -4.53, 40.29], [-4.5, 6.7, 40.21], [-7.26, 4.4, 39.0], [-6.09, 5.65, 37.23], [-6.98, -5.68, 38.06], [-2.79, -2.27, 37.82], [-6.04, -2.81, 37.95], [-1.79, 9.09, 48.86], [-2.49, 4.31, 48.07], [-7.58, -2.2, 48.06], [-1.45, 7.34, 48.06], [-6.59, 0.77, 47.85], [-1.1, 5.52, 46.65], [-7.96, -0.41, 45.42], [-2.81, 6.12, 45.41], [-6.93, 2.56, 45.42], [-1.79, 9.09, 45.33], [-6.59, 0.77, 44.09], [-5.22, 1.96, 42.82], [-8.3, 1.37, 42.82], [-6.24, -1.0, 42.82], [-1.1, 5.53, 42.82], [-1.78, 9.08, 41.56], [-2.5, 4.36, 40.21], [-7.66, -2.22, 40.24], [-1.45, 7.23, 40.25], [-6.58, 0.78, 40.18], [-1.13, 5.48, 38.91], [-7.97, -0.52, 37.61], [-2.78, 6.14, 37.31], [-7.02, 2.76, 37.62], [-9.83, 1.9, 38.04]], "relaxed_positions_A": [[-6.17, -1.19, 7.14], [-4.11, -0.0, 8.63], [-4.11, -2.37, 10.46], [-6.17, -1.19, 12.31], [-6.17, -3.56, 14.08], [-4.11, -2.37, 17.07], [-6.17, -1.19, 18.58], [-6.17, -3.56, 20.38], [-4.11, -2.37, 22.23], [-6.17, -1.19, 24.0], [-6.17, -3.56, 26.99], [-4.11, -2.37, 28.5], [-6.21, -1.24, 30.32], [-3.46, 7.22, 33.24], [-4.61, -2.26, 35.65], [-8.22, 2.37, 7.14], [-6.17, 3.56, 8.63], [-6.16, 1.19, 10.46], [-8.23, 2.37, 12.31], [-8.23, 0.0, 14.08], [-6.17, 1.19, 17.07], [-8.23, 2.37, 18.58], [-8.23, 0.0, 20.38], [-6.17, 1.19, 22.23], [-8.23, 2.37, 24.0], [-8.23, 0.0, 26.99], [-6.17, 1.19, 28.5], [-8.21, 2.37, 30.3], [-3.32, -1.43, 32.66], [-6.64, 0.97, 35.55], [-4.11, 2.37, 7.14], [-2.05, 3.56, 8.63], [-2.05, 1.19, 10.46], [-4.11, 2.37, 12.31], [-4.11, 0.0, 14.08], [-2.06, 1.19, 17.07], [-4.11, 2.37, 18.58], [-4.11, 0.0, 20.38], [-2.06, 1.19, 22.23], [-4.11, 2.37, 24.0], [-4.11, 0.0, 26.99], [-2.06, 1.19, 28.5], [-4.0, 2.35, 30.34], [-9.21, 3.45, 33.01], [-2.82, 1.88, 35.6], [-6.17, 5.94, 7.14], [-4.11, 7.12, 8.63], [-4.11, 4.75, 10.46], [-6.17, 5.94, 12.31], [-6.17, 3.56, 14.08], [-4.11, 4.75, 17.07], [-6.17, 5.94, 18.58], [-6.17, 3.56, 20.38], [-4.11, 4.75, 22.23], [-6.17, 5.94, 24.0], [-6.17, 3.56, 26.99], [-4.11, 4.75, 28.5], [-6.17, 6.01, 30.34], [-2.05, 3.56, 31.62], [-4.53, 5.25, 34.89], [-8.22, -4.75, 7.14], [-6.17, -3.56, 8.63], [-8.22, 4.75, 10.46], [-8.23, -4.75, 12.31], [-10.28, 3.56, 14.08], [-8.23, 4.75, 17.07], [-8.23, -4.75, 18.58], [-10.28, 3.56, 20.38], [-8.23, 4.75, 22.23], [-8.23, -4.75, 24.0], [-10.28, 3.56, 26.99], [-8.23, 4.75, 28.5], [-8.29, -4.71, 30.37], [-6.48, 3.37, 32.22], [-8.15, 4.58, 35.49], [-2.05, 5.94, 7.14], [-8.22, -0.0, 8.63], [-8.22, -2.37, 10.46], [-2.06, 5.94, 12.31], [-2.06, 3.56, 14.08], [-8.23, -2.37, 17.07], [-2.06, 5.94, 18.58], [-2.06, 3.56, 20.38], [-8.23, -2.37, 22.23], [-2.06, 5.94, 24.0], [-2.06, 3.56, 26.99], [-8.23, -2.37, 28.5], [-2.05, 5.84, 30.35], [-5.51, -3.15, 31.96], [-9.05, -1.82, 35.37], [-2.05, -1.19, 7.14], [-10.28, 3.56, 8.63], [-2.05, 8.31, 10.46], [-2.06, -1.19, 12.31], [-4.11, 7.12, 14.08], [-2.06, 8.31, 17.07], [-2.06, -1.19, 18.58], [-4.11, 7.12, 20.38], [-2.06, 8.31, 22.23], [-2.06, -1.19, 24.0], [-4.11, 7.12, 26.99], [-2.06, 8.31, 28.5], [-2.07, -1.18, 30.24], [-7.84, 0.93, 32.87], [-3.06, 9.0, 35.64], [-3.87, 3.15, 48.88], [-4.57, -1.62, 48.08], [-1.43, -1.01, 48.08], [-3.53, 1.4, 48.08], [-0.44, 1.97, 47.87], [-3.18, -0.41, 46.67], [-1.81, 0.78, 45.43], [-4.89, 0.18, 45.43], [-0.78, 3.75, 45.43], [-3.87, 3.15, 45.35], [-0.44, 1.97, 44.1], [-7.3, -3.97, 42.84], [-2.16, 2.56, 42.84], [-0.1, 0.19, 42.84], [-3.18, -0.41, 42.84], [-3.87, 3.15, 41.55], [-4.56, -1.55, 40.27], [-1.47, -0.99, 40.31], [-3.53, 1.37, 40.24], [-0.49, 1.97, 40.3], [-3.17, -0.4, 38.95], [-1.67, 0.57, 37.68], [-4.75, 0.19, 37.49], [-0.96, 3.69, 37.63], [-3.98, 3.28, 37.78], [-5.93, -2.78, 48.88], [-8.69, 3.13, 48.08], [-5.55, 3.74, 48.08], [-5.59, -4.53, 48.08], [-4.55, 6.72, 47.87], [-7.29, 4.34, 46.67], [-5.92, 5.53, 45.43], [-6.95, -5.75, 45.43], [-2.84, -2.19, 45.43], [-5.92, -2.78, 45.35], [-4.55, 6.72, 44.1], [-3.18, 7.91, 42.84], [-4.21, -3.37, 42.84], [-4.21, 4.94, 42.84], [-7.3, 4.34, 42.84], [-5.93, -2.77, 41.56], [-8.62, 3.16, 40.34], [-5.57, 3.77, 40.22], [-5.51, -4.54, 40.29], [-4.54, 6.71, 40.21], [-7.28, 4.4, 39.02], [-6.11, 5.68, 37.36], [-7.0, -5.71, 37.97], [-2.81, -2.2, 37.79], [-6.08, -2.8, 37.93], [-1.81, 9.09, 48.88], [-2.52, 4.32, 48.08], [-7.6, -2.2, 48.08], [-1.48, 7.34, 48.08], [-6.61, 0.78, 47.87], [-1.12, 5.53, 46.67], [-7.98, -0.41, 45.43], [-2.84, 6.12, 45.43], [-6.95, 2.56, 45.43], [-1.81, 9.09, 45.35], [-6.61, 0.78, 44.1], [-5.24, 1.97, 42.84], [-8.33, 1.38, 42.84], [-6.27, -1.0, 42.84], [-1.13, 5.53, 42.84], [-1.8, 9.08, 41.57], [-2.51, 4.35, 40.23], [-7.68, -2.21, 40.26], [-1.48, 7.26, 40.25], [-6.6, 0.79, 40.2], [-1.16, 5.5, 38.94], [-8.0, -0.49, 37.65], [-2.78, 6.13, 37.38], [-7.0, 2.73, 37.63], [-9.88, 1.92, 38.0]], "largest_force_eV_per_A": 0.057}, "notes_on_the_results": {"warnings": ["The slab of Sb₂TeSe₂ carries a field. The values are less sure for that.", "In the slab of Sb₂TeSe₂, the elements' potentials have shifted from the bulk's by amounts that differ by 0.32 eV, and their mean places its edges.", "Alone, the slab of Sb₂TeSe₂ has states deep in its gap, as a face that isn't fully reconstructed does. Its bare levels, the dipole and the work may therefore be far from a real surface's, and so may the line-up where the crystals hardly bond.", "Spin–orbit coupling may close or invert Sb₂TeSe₂'s gap, so its edges may be out by a few tenths of an eV.", "The joined cell has rearranged, moving an atom of Te in Sb₂TeSe₂ by 2.1 Å, and another search could end elsewhere.", "The crystals have begun to react or mix, and the values include that. These atoms have lost at least half of their shortest bonds to their own crystal, and are bonded to the other: 1 Te of Sb₂TeSe₂ (from Sb to In) and 4 Te of Sb₂TeSe₂ (from Sb to Sc).", "The comparison with measurements had no search of the whole zone, and took every spin–orbit shift from r²SCAN, so it doesn't test how the edges of Sb₂TeSe₂ are found here."], "why_null": "Values of bare_ionisation_energy_eV, bare_electron_affinity_eV, electron_barrier_eV, hole_barrier_eV, interface_dipole_eV and other_endings that aren't known to be sound are left out."}, "run_times": ["structure search with the learned potential PET-MAD and D3 (180 atoms): 657 s on 16 vCPUs (AMD EPYC).", "r²SCAN+rVV10 potentials and edges of a bulk crystal in our DFT code (5 atoms): 6 s on 16 vCPUs (AMD EPYC).", "HSE06 band edges of a bulk crystal in our DFT code (5 atoms): 21 s on 16 vCPUs (Intel Xeon).", "r²SCAN+rVV10 relaxation of a slab in our DFT code, 5 runs (75 to 180 atoms): 54 to 1,073 s each on 16 vCPUs (AMD EPYC).", "r²SCAN+rVV10 single point of a slab in our DFT code, 2 runs (180 atoms): 388 to 597 s each on 60 vCPUs (Intel Xeon).", "r²SCAN+rVV10 single point of a slab in our DFT code, 3 runs (75 to 105 atoms): 70 to 434 s each on 16 vCPUs (AMD EPYC).", "HSE06 band edges of Sb₂TeSe₂, at listed points and over the zone, in our DFT code (5 atoms): 22 s on 16 vCPUs (Intel Xeon).", "HSE06 band edges of Sb₂TeSe₂ over the zone, without and with spin–orbit coupling, each started from r²SCAN, in our DFT code (5 atoms): 251 s on 16 vCPUs (Intel Xeon)."]}